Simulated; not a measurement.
{"material": "P-62m Pd₂Si(10-10) on Fm-3m GeTe(100)", "family": "metals on semiconductors and insulators", "design": {"substrate": "GeTe Fm-3m", "film": "Pd2Si", "fit": 1}, "method": "One abrupt interface between two stoichiometric slabs in vacuum, at 0 K, with the film strained to the substrate. Indices are on the axes of each space group's standard setting. Each crystal was relaxed beforehand in r²SCAN+rVV10 in VASP. The learned potential PET-MAD ranked its faces and endings, and with D3 chose the arrangement, and but for magnetic metals and some other magnets set the film's thinning and inner displacements and each slab's far face, which DFT holds as they are. r²SCAN+rVV10 in our DFT code (PAW, 480 eV, dipole correction) relaxed up to 6 Å on each side of the interface, and the same atoms of each slab alone, for up to three pairs of endings. The values are those of the pair whose joined cell has the lowest energy in that DFT, once their unlike far faces are allowed for. The joined cells have the same atoms, and what one far face costs more than another is taken from single points of the same method, on slabs as wide as one repeat of the ending, which have those far faces, as the potential relaxed them, under the same top. Band edges are those of the unstrained bulk crystals in HSE06, plus any spin–orbit shift, lined up by the atoms' potentials in each slab's middle, and followed to the interface along any field there. The spin–orbit shifts of GeTe are HSE06's own, on that build. They're how far the whole zone's edges move, against the mean potential, when the coupling is turned on.", "check_against_measurements": {"summary": "The barriers were compared with published measurements on 249 pairs, whatever face was measured and with a pair's two barriers related by its measured gap, and were 0.45 eV off for electrons and 0.53 for holes (root mean square), with the largest misses on wide gaps. Their differences between two substrates under one metal beat predicting none, though for electrons only narrowly without the gaps of over 5 eV, but those between two metals on one substrate didn't: they were 0.44 eV off against 0.38, though 70% of those measured at 0.2 eV or more had the right sign. The works were compared with those of 62 pairs, mostly from liquid drops on ceramics or glass and then raised by 28% (the median by which the solid metals' calculated surface energies exceed their liquids' measured surface tensions), and were 0.76 J/m² too high on average, most of all on nitrides, SiC and diamond, and their differences were worse than predicting none (1.04 against 0.54 J/m²). The dipole is unchecked. Where two metals' barriers were calculated to differ by 0.65 eV or more, the measured difference was typically a third of that, so a ranking of metals is the calculation's, and may not hold in real contacts. The 25 electron barriers that were calculated at 0.6 eV or less, with 1.5 eV or more for holes, were 0.5 eV too low on average. About a fifth of the library was added after this comparison: most of its magnets, ordered alloys and semimetals, every crystal of over 24 atoms, and those with Pr, Nd or a noble gas. Eleven electron barriers with those metals, seven of them Cr's, were then 0.77 eV off, or 0.43 without Cr on BN, which was 2.2 eV too low. Three more were stopped unfinished.", "properties": {"electron barrier": {"bar": "missed, with an error in a change of substrate of 0.63 eV, against a bar of 0.40 and 1.31 for predicting no change", "least_change_taken_as_resolved": "0.65 eV"}, "hole barrier": {"bar": "missed, with an error in a change of substrate of 0.80 eV, against a bar of 0.40 and 1.71 for predicting no change", "least_change_taken_as_resolved": "0.8 eV"}}, "failed": {"a barrier's change between two metals on one substrate": "an error of 0.44 eV, against a bar of 0.40 and 0.38 for predicting no change", "work of separation": "an error in a change of 1.04 J/m², against a bar of 0.45 and 0.54 for predicting no change"}}, "known_limit": "Against measurements of liquid metals on crystals with a gap, this method's works of separation did worse than predicting no change. They are those of ideal, clean faces, and can be many times the measured ones, above all on diamond, SiC and nitrides. Our DFT code often warns that a k-mesh, which is shifted off Γ, lacks the crystal's symmetry. For 107 bulk crystals with that warning, the HSE06 gaps were within 0.1 eV of VASP's. Its effect on the slabs is untested.", "warnings": ["Nothing tests how far the two crystals would react in time, or whether this interface could be grown. Other faces, endings or oxygen contents can give very different values."], "caution": "Some of these results are doubtful; see the notes after them.", "substrate": {"formula": "GeTe", "space_group": "Fm-3m", "lattice_lengths_A": [5.945, 5.945, 5.945], "face": "(100)", "cells_in_the_ending": 1, "outer_planes_before_relaxing": "GeTe, GeTe at 3.0 Å", "on_the_relaxed_bare_face": "each element's outermost atom lies at a depth of 0.0 Å for Te and 0.2 Å for Ge", "hse06_gap_eV": 0.26, "r2scan_rvv10_gap_without_spin_orbit_coupling_eV": 0.12, "spin_orbit_coupling_included": true, "bare_ionisation_energy_eV": null, "bare_electron_affinity_eV": null}, "film": {"formula": "Pd2Si", "space_group": "P-62m", "lattice_lengths_A": [6.466, 6.466, 3.492], "face": "(10-10)", "cells_in_the_ending": 1, "outer_planes_before_relaxing": "Pd, Si at 0.3 Å, Pd at 0.7 Å, Pd₂Si at 2.2 Å", "on_the_relaxed_bare_face": "each element's outermost atom lies at a depth of 0.0 Å for Pd and 0.3 Å for Si", "note": "The lattice lengths are the unstrained crystal's, and the bare levels the strained film's.", "bare_work_function_eV": 4.8}, "fit": "4 cells of Pd₂Si(10-10) on 5 of GeTe(100), with [1-21-6] along [01-3], in 88.3 Å² and 188 atoms; the film is strained by +2.8% and −4.8% in the plane and +1.7% along its normal", "values": {"electron_barrier_eV": 0.32, "hole_barrier_eV": -0.06, "work_of_separation_J_per_m2": null, "shortest_distance_across_A": 2.49, "interface_dipole_eV": null}, "standard_errors": {"electron_barrier_eV": 0.2, "hole_barrier_eV": 0.2, "interface_dipole_eV": null, "shortest_distance_across_A": 0.01}, "definitions": {"electron_barrier_eV": "The substrate's conduction edge less the Fermi level.", "hole_barrier_eV": "The Fermi level less the substrate's valence edge.", "work_of_separation_J_per_m2": "The energy to part the interface into two relaxed slabs, with the film still strained.", "shortest_distance_across_A": "The shortest distance between an atom of the substrate and one of the film.", "interface_dipole_eV": "How far joining raises the film's levels against the substrate's, from where a common vacuum level puts them.", "standard_errors": "Rough allowances for tied endings, a field in a slab, charge in r²SCAN's bands or a semimetal's gap on the k-mesh. They aren't statistical, and leave out the method's own error."}, "search": ["GeTe ends, before relaxing and in one cell of its face, in GeTe, GeTe at 3.0 Å", "Pd₂Si ends, before relaxing and in one cell of its face, in Pd, Si at 0.3 Å, Pd at 0.7 Å, Pd₂Si at 2.2 Å"], "other_endings": null, "bonding": "shortest distance across 2.49 Å (Pd–Ge, the film's atom first); contacts within 1.17 times their covalent radii and 0.7 Å of both atoms' shortest: Pd–Ge 5.7 per nm² at 2.49–2.90 Å, Si–Ge 1.1 per nm² at 2.60 Å, Pd–Te 6.8 per nm² at 2.67–3.09 Å, Si–Te 2.3 per nm² at 2.79–2.90 Å", "structure": {"cell_A": [[4.204, 8.407, 0.0], [-8.407, 4.204, 0.0], [0.0, 0.0, 51.84]], "symbols": "Ge Te Ge Te Ge Te Ge Te Ge Te Ge Te Ge Te Ge Te Ge Te Ge Te Ge Te Ge Te Ge Te Ge Te Ge Te Ge Te Ge Te Ge Te Ge Te Ge Te Ge Te Ge Te Ge Te Ge Te Ge Te Ge Te Ge Te Ge Te Ge Te Ge Te Ge Te Ge Te Ge Te Ge Te Ge Te Ge Te Ge Te Ge Te Ge Te Ge Te Pd Si Pd Pd Pd Si Pd Si Pd Pd Si Pd Pd Pd Si Pd Si Pd Pd Si Pd Pd Pd Si Pd Si Pd Pd Si Pd Pd Pd Si Pd Si Pd Pd Si Pd Pd Pd Si Pd Si Pd Pd Si Pd Pd Pd Si Pd Si Pd Pd Si Pd Pd Pd Si Pd Si Pd Pd Si Pd Pd Pd Si Pd Si Pd Pd Si Pd Pd Pd Si Pd Si Pd Pd Si Pd Pd Pd Si Pd Si Pd Pd Si Pd Pd Pd Si Pd Si Pd Pd Si Pd Pd Pd Si Pd Si Pd", "substrate_atoms": 80, "positions_from_the_learned_potential_A": [[-2.1, 6.47, 6.73], [-4.2, 4.08, 6.56], [-4.21, 4.3, 9.4], [-2.1, 6.2, 9.52], [-2.1, 6.31, 12.54], [-4.2, 4.2, 12.54], [-4.2, 4.2, 15.51], [-2.1, 6.31, 15.51], [-2.1, 6.31, 18.48], [-4.2, 4.2, 18.48], [-4.2, 4.2, 21.46], [-2.1, 6.31, 21.46], [-1.9, 6.3, 24.4], [-4.26, 4.2, 24.42], [-3.96, 4.16, 27.33], [-2.12, 6.26, 27.36], [-2.1, 10.68, 6.73], [-4.2, 8.29, 6.56], [-4.21, 8.5, 9.4], [-2.1, 10.41, 9.52], [-2.1, 10.51, 12.54], [-4.2, 8.41, 12.54], [-4.2, 8.41, 15.51], [-2.1, 10.51, 15.51], [-2.1, 10.51, 18.48], [-4.2, 8.41, 18.48], [-4.2, 8.41, 21.46], [-2.1, 10.51, 21.46], [-1.93, 10.46, 24.37], [-4.24, 8.4, 24.39], [-4.05, 8.3, 27.62], [-2.17, 10.42, 27.47], [-6.3, 6.47, 6.73], [-4.2, 12.49, 6.56], [-0.0, 0.09, 9.4], [-6.3, 6.2, 9.52], [-6.31, 6.31, 12.54], [0.0, 0.0, 12.54], [0.0, 0.0, 15.51], [-6.31, 6.31, 15.51], [-6.31, 6.31, 18.48], [0.0, 0.0, 18.48], [0.0, 0.0, 21.46], [-6.31, 6.31, 21.46], [-6.14, 6.32, 24.38], [4.18, 8.41, 24.39], [-4.23, 12.32, 27.79], [-6.38, 6.27, 27.37], [2.1, 6.47, 6.73], [0.0, 4.08, 6.56], [-0.0, 4.3, 9.4], [2.1, 6.2, 9.52], [2.1, 6.31, 12.54], [0.0, 4.2, 12.54], [0.0, 4.2, 15.51], [2.1, 6.31, 15.51], [2.1, 6.31, 18.48], [0.0, 4.2, 18.48], [0.0, 4.2, 21.46], [2.1, 6.31, 21.46], [2.32, 6.3, 24.3], [-0.04, 4.21, 24.37], [0.11, 4.04, 27.66], [2.1, 6.24, 27.14], [-2.1, 2.27, 6.73], [0.0, 8.29, 6.56], [-0.0, 8.5, 9.4], [-2.1, 2.0, 9.52], [-2.1, 2.1, 12.54], [0.0, 8.41, 12.54], [0.0, 8.41, 15.51], [-2.1, 2.1, 15.51], [-2.1, 2.1, 18.48], [0.0, 8.41, 18.48], [0.0, 8.41, 21.46], [-2.1, 2.1, 21.46], [-1.9, 2.07, 24.38], [-0.03, 8.41, 24.37], [0.17, 8.16, 27.57], [-2.05, 2.17, 27.43], [1.13, 9.44, 45.28], [0.04, 7.32, 44.96], [-2.27, 6.56, 44.8], [-1.18, 8.67, 43.21], [1.56, 7.83, 43.08], [-3.6, 7.87, 43.29], [-2.26, 6.56, 41.69], [0.03, 7.32, 41.28], [1.5, 9.56, 40.9], [-1.71, 8.49, 39.74], [3.19, 8.38, 39.41], [0.89, 7.61, 39.04], [-2.21, 1.31, 37.51], [-1.65, 6.76, 37.51], [-0.49, 8.9, 37.51], [0.89, 7.61, 35.98], [-3.11, 6.27, 35.61], [-1.72, 8.49, 35.28], [1.54, 9.57, 34.15], [0.02, 7.35, 33.75], [-2.25, 6.6, 33.31], [-1.21, 8.69, 31.73], [1.53, 7.86, 31.95], [-3.6, 7.88, 31.7], [-2.31, 6.53, 30.13], [0.01, 7.33, 30.09], [1.18, 9.45, 29.7], [2.18, 6.29, 45.28], [1.09, 4.17, 44.96], [-1.22, 3.41, 44.8], [-0.13, 5.52, 43.21], [-5.8, 8.88, 43.08], [-2.54, 4.71, 43.29], [-1.21, 3.41, 41.69], [1.08, 4.17, 41.28], [2.55, 6.41, 40.9], [-0.66, 5.34, 39.74], [-4.17, 9.43, 39.41], [1.94, 4.46, 39.04], [3.04, 6.57, 37.51], [-0.6, 3.61, 37.51], [0.56, 5.75, 37.51], [1.94, 4.46, 35.98], [-2.06, 3.12, 35.61], [-0.66, 5.34, 35.28], [2.55, 6.4, 34.11], [1.08, 4.16, 33.76], [-1.2, 3.43, 33.33], [-0.15, 5.52, 31.79], [-5.83, 8.82, 31.95], [-2.58, 4.73, 31.79], [-1.33, 3.4, 30.17], [1.0, 4.21, 30.06], [2.23, 6.3, 29.8], [-5.18, 7.34, 45.28], [-6.27, 5.22, 44.96], [-0.17, 0.25, 44.8], [0.93, 2.37, 43.21], [-4.74, 5.73, 43.08], [-1.49, 1.56, 43.29], [-0.16, 0.26, 41.69], [-6.27, 5.22, 41.28], [-4.81, 7.46, 40.9], [0.39, 2.19, 39.74], [-3.12, 6.27, 39.41], [-5.42, 5.51, 39.04], [-4.31, 7.62, 37.51], [-7.96, 4.66, 37.51], [-6.79, 6.8, 37.51], [-5.42, 5.51, 35.98], [3.19, 8.38, 35.61], [0.39, 2.19, 35.28], [-4.8, 7.47, 34.14], [-6.28, 5.23, 33.76], [-0.13, 0.24, 33.31], [0.88, 2.38, 31.75], [-4.8, 5.76, 31.96], [-1.5, 1.58, 31.8], [-0.2, 0.2, 30.25], [-6.33, 5.18, 30.09], [-5.19, 7.33, 29.69], [-4.13, 4.19, 45.28], [-1.01, 10.48, 44.96], [-3.32, 9.71, 44.8], [-6.43, 3.42, 43.21], [-3.69, 2.58, 43.08], [-4.65, 11.02, 43.29], [-3.31, 9.71, 41.69], [-1.02, 10.48, 41.28], [-3.76, 4.31, 40.9], [-2.76, 11.65, 39.74], [-2.07, 3.12, 39.41], [-4.37, 2.35, 39.04], [-3.26, 4.46, 37.51], [-2.7, 9.91, 37.51], [-5.74, 3.65, 37.51], [-4.37, 2.35, 35.98], [-4.17, 9.43, 35.61], [-2.77, 11.65, 35.28], [-3.75, 4.32, 34.11], [-1.02, 10.47, 33.76], [-3.3, 9.68, 33.33], [-6.42, 3.34, 31.8], [-3.69, 2.55, 31.97], [-4.66, 10.95, 31.78], [-3.33, 9.64, 30.05], [-1.0, 10.49, 30.03], [-4.16, 4.22, 29.8]], "relaxed_positions_A": [[-2.1, 6.47, 6.73], [-4.2, 4.08, 6.56], [-4.21, 4.3, 9.4], [-2.1, 6.2, 9.52], [-2.1, 6.31, 12.54], [-4.2, 4.2, 12.54], [-4.2, 4.2, 15.51], [-2.1, 6.31, 15.51], [-2.1, 6.31, 18.48], [-4.2, 4.2, 18.48], [-4.2, 4.2, 21.46], [-2.1, 6.31, 21.46], [-1.89, 6.32, 24.41], [-4.22, 4.2, 24.49], [-3.88, 4.19, 27.39], [-2.08, 6.3, 27.42], [-2.1, 10.68, 6.73], [-4.2, 8.29, 6.56], [-4.21, 8.5, 9.4], [-2.1, 10.41, 9.52], [-2.1, 10.51, 12.54], [-4.2, 8.41, 12.54], [-4.2, 8.41, 15.51], [-2.1, 10.51, 15.51], [-2.1, 10.51, 18.48], [-4.2, 8.41, 18.48], [-4.2, 8.41, 21.46], [-2.1, 10.51, 21.46], [-1.95, 10.47, 24.37], [-4.21, 8.41, 24.36], [-4.06, 8.32, 27.67], [-2.16, 10.38, 27.52], [-6.3, 6.47, 6.73], [-4.2, 12.49, 6.56], [-0.0, 0.09, 9.4], [-6.3, 6.2, 9.52], [-6.31, 6.31, 12.54], [0.0, 0.0, 12.54], [0.0, 0.0, 15.51], [-6.31, 6.31, 15.51], [-6.31, 6.31, 18.48], [0.0, 0.0, 18.48], [0.0, 0.0, 21.46], [-6.31, 6.31, 21.46], [-6.14, 6.31, 24.39], [4.22, 8.41, 24.39], [-4.24, 12.26, 27.89], [-6.38, 6.23, 27.43], [2.1, 6.47, 6.73], [0.0, 4.08, 6.56], [-0.0, 4.3, 9.4], [2.1, 6.2, 9.52], [2.1, 6.31, 12.54], [0.0, 4.2, 12.54], [0.0, 4.2, 15.51], [2.1, 6.31, 15.51], [2.1, 6.31, 18.48], [0.0, 4.2, 18.48], [0.0, 4.2, 21.46], [2.1, 6.31, 21.46], [2.31, 6.29, 24.32], [0.0, 4.22, 24.38], [0.15, 4.04, 27.66], [2.11, 6.26, 27.17], [-2.1, 2.27, 6.73], [0.0, 8.29, 6.56], [-0.0, 8.5, 9.4], [-2.1, 2.0, 9.52], [-2.1, 2.1, 12.54], [0.0, 8.41, 12.54], [0.0, 8.41, 15.51], [-2.1, 2.1, 15.51], [-2.1, 2.1, 18.48], [0.0, 8.41, 18.48], [0.0, 8.41, 21.46], [-2.1, 2.1, 21.46], [-1.88, 2.07, 24.37], [-0.01, 8.42, 24.38], [0.19, 8.23, 27.55], [-2.0, 2.16, 27.47], [1.13, 9.43, 45.32], [0.04, 7.32, 45.0], [-2.27, 6.55, 44.84], [-1.18, 8.67, 43.25], [1.56, 7.83, 43.12], [-3.6, 7.86, 43.33], [-2.26, 6.55, 41.73], [0.03, 7.32, 41.32], [1.5, 9.56, 40.94], [-1.71, 8.49, 39.78], [3.19, 8.37, 39.45], [0.89, 7.6, 39.08], [-2.21, 1.3, 37.55], [-1.65, 6.75, 37.55], [-0.49, 8.89, 37.55], [0.89, 7.6, 36.02], [-3.11, 6.27, 35.65], [-1.72, 8.49, 35.32], [1.57, 9.57, 34.2], [0.02, 7.34, 33.81], [-2.24, 6.58, 33.34], [-1.23, 8.68, 31.77], [1.51, 7.86, 32.0], [-3.61, 7.86, 31.73], [-2.3, 6.48, 30.2], [-0.0, 7.32, 30.13], [1.14, 9.43, 29.73], [2.18, 6.28, 45.32], [1.09, 4.16, 45.0], [-1.22, 3.4, 44.84], [-0.13, 5.51, 43.25], [-5.8, 8.88, 43.12], [-2.54, 4.71, 43.33], [-1.21, 3.4, 41.73], [1.08, 4.16, 41.32], [2.55, 6.4, 40.94], [-0.66, 5.33, 39.78], [-4.17, 9.42, 39.45], [1.94, 4.45, 39.08], [3.04, 6.56, 37.55], [-0.6, 3.6, 37.55], [0.56, 5.74, 37.55], [1.94, 4.45, 36.02], [-2.06, 3.11, 35.65], [-0.66, 5.33, 35.32], [2.57, 6.41, 34.15], [1.09, 4.14, 33.81], [-1.19, 3.42, 33.36], [-0.14, 5.5, 31.84], [-5.83, 8.8, 32.0], [-2.61, 4.7, 31.84], [-1.33, 3.4, 30.23], [1.0, 4.18, 30.11], [2.18, 6.28, 29.84], [-5.18, 7.33, 45.32], [-6.27, 5.22, 45.0], [-0.17, 0.25, 44.84], [0.93, 2.36, 43.25], [-4.74, 5.72, 43.12], [-1.49, 1.55, 43.33], [-0.16, 0.25, 41.73], [-6.27, 5.22, 41.32], [-4.81, 7.45, 40.94], [0.39, 2.18, 39.78], [-3.12, 6.27, 39.45], [-5.42, 5.5, 39.08], [-4.31, 7.61, 37.55], [-7.96, 4.65, 37.55], [-6.79, 6.79, 37.55], [-5.42, 5.5, 36.02], [3.19, 8.37, 35.65], [0.39, 2.18, 35.32], [-4.75, 7.48, 34.19], [-6.28, 5.21, 33.8], [-0.13, 0.24, 33.34], [0.87, 2.37, 31.78], [-4.8, 5.77, 32.01], [-1.51, 1.56, 31.81], [-0.2, 0.17, 30.32], [-6.35, 5.2, 30.14], [-5.19, 7.33, 29.73], [-4.13, 4.18, 45.32], [-1.01, 10.47, 45.0], [-3.32, 9.7, 44.84], [-6.43, 3.41, 43.25], [-3.69, 2.57, 43.12], [-4.65, 11.01, 43.33], [-3.31, 9.71, 41.73], [-1.02, 10.47, 41.32], [-3.76, 4.3, 40.94], [-2.76, 11.64, 39.78], [-2.07, 3.11, 39.45], [-4.37, 2.35, 39.08], [-3.26, 4.46, 37.55], [-2.7, 9.9, 37.55], [-5.74, 3.64, 37.55], [-4.37, 2.35, 36.02], [-4.17, 9.42, 35.65], [-2.77, 11.64, 35.32], [-3.73, 4.32, 34.15], [-1.02, 10.46, 33.81], [-3.3, 9.7, 33.35], [-6.41, 3.34, 31.84], [-3.7, 2.51, 32.02], [-4.7, 10.95, 31.83], [-3.37, 9.69, 30.13], [-1.02, 10.45, 30.07], [-4.21, 4.18, 29.86]], "largest_force_eV_per_A": 0.025}, "notes_on_the_results": {"warnings": ["Spin–orbit coupling may close or invert GeTe's gap, so its edges may be out by a few tenths of an eV.", "The Fermi level has reached r²SCAN's own valence band, whose carriers hold it back, so the barriers are less sure. The edges are read just behind the relaxed atoms.", "A negative barrier's size isn't reliable, since the edges were corrected after the charge had settled, and the k-mesh misses the band's extremum. It means that there is little or no barrier, and that the other is about the gap.", "The comparison with measurements ranked the pairs of endings by their works of separation less the learned potential's costs of cutting their faces, and wasn't repeated with this ranking.", "The comparison with measurements had no search of the whole zone, and took every spin–orbit shift from r²SCAN, so it doesn't test how the edges of GeTe are found here.", "Another pair of endings ties with the first in this ranking, so its values could have come first."], "why_null": "Values of other_endings, bare_ionisation_energy_eV, bare_electron_affinity_eV, work_of_separation_J_per_m2 and interface_dipole_eV that aren't known to be sound are left out."}, "run_times": ["structure search with the learned potential PET-MAD and D3 (188 atoms): 301 s on 16 vCPUs (AMD EPYC).", "r²SCAN+rVV10 potentials and edges of a bulk crystal in our DFT code (2 atoms): 3 s on 16 vCPUs (AMD EPYC).", "HSE06 band edges of a bulk crystal in our DFT code (2 atoms): 5 s on 16 vCPUs (AMD EPYC).", "r²SCAN+rVV10 relaxation of a slab in our DFT code, 7 runs (80 to 188 atoms): 121 to 2,875 s each on 16 vCPUs (Intel Xeon).", "r²SCAN+rVV10 single point of a slab in our DFT code, 3 runs (188 atoms): 343 to 572 s each on 60 vCPUs (AMD EPYC, Intel Xeon).", "r²SCAN+rVV10 single point of a slab in our DFT code, 4 runs (80 to 108 atoms): 153 to 498 s each on 16 vCPUs (Intel Xeon).", "r²SCAN+rVV10 single points of two or three slabs that differ in their far faces, for the ranking, in our DFT code, 2 runs (27 to 36 atoms): 429 to 468 s each on 16 vCPUs (Intel Xeon).", "HSE06 band edges of GeTe, at listed points and over the zone, in our DFT code (2 atoms): 10 s on 16 vCPUs (AMD EPYC).", "HSE06 band edges of GeTe over the zone, without and with spin–orbit coupling, each started from r²SCAN, in our DFT code (2 atoms): 27 s on 16 vCPUs (Intel Xeon)."]}